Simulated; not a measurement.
{"property": "nucleation of a metal on a surface: a small cluster, flat against heaped", "metal": "Zn", "atoms": 5, "substrate": "bare tetragonal W₂N(001), of the β-Mo₂N type", "series": ["Zn clusters on bare tetragonal W₂N(001), of the β-Mo₂N type, by the number of atoms", "Clusters of 5 atoms on bare tetragonal W₂N(001), of the β-Mo₂N type, by the metal", "Clusters of 5 Zn atoms, by the substrate"], "slab": "The slab was cut from the bulk crystal, with 4 atomic layers. The lowest 2 are held at the bulk's places. Its cell has 96 atoms. This ordered crystal is a model of the cubic phase, whose N atoms are disordered. So a structure in which the slab's atoms have moved far can count some of that gain as binding.", "method": "Plane-wave PAW DFT, with a dipole correction, a 3×3 k-mesh and 0.15 eV of Gaussian smearing, from which the energies are extrapolated to none. PBEsol (cutoff 510 eV) chose the structures. r²SCAN+rVV10 (510 eV) and RPBE (510 eV) relaxed those again wherever they give a value, with no wider search. All are on r²SCAN+rVV10's lattice. In the DFT code each final energy had a search for lower electronic states with collinear spins, which doesn't try every magnetic order. There is no spin–orbit, zero-point or thermal term, and no vibrations were calculated. The free atom is in each method's lowest state, which needn't be the real atom's.", "search": "The learned potentials PET-MAD-S v1.6.0 and PET-OMat-S v1.0.0 (with D3) and a third one relaxed 490 random, grown and altered starts, and any that split or came within 4.3 Å of its periodic image was dropped. PBEsol at 450 eV on a 2×2 k-mesh shifted off Γ began to relax 18 of their low structures, and went on with 5, of which 2 had the full settings. A potential also chose some of the relaxations' steps, but every structure here ends on DFT's own forces (at most 0.06 eV/Å, or 0.08 in the other relaxed methods).", "definitions": "A cluster is heaped if an atom sits on top of others, or stands over 1.2 Å above one and clearly further from the slab, so an upright one counts. Any other is called flat, and can be tilted, puckered or even three-dimensional. Either may be a saddle. One under which a bond of the slab has parted counts apart, as reacted. Reactions, alloying and defects weren't searched for. But for their difference, the energies are of the lower of flat and heaped, and a positive binding is a gain.", "known_errors": "This method missed our own marks against measurements. In r²SCAN+rVV10, dimers' binding on metals had a median error of 47% (0.09 eV; always guessing the measured median gives 34%), too strong in 6 of 14, with the right sign in 10 of 11 changes over 0.1 eV. Lone atoms' binding, nearly all on metals, had a median error of 26% (0.53 eV; always guessing the measured median gives 15%), too strong in 21 of 26, with the right sign in 48 of 62 changes over 0.1 eV. Whether the flat cluster of six is the lower gave the observed wetting in 50 of 59 pairs, and wrongly said 'wets' in 9 and 'does not wet' in 0, while guessing that metals alone are wetted gets 50. No nitride, silica or passivated face was among these. A search of twice the effort from another seed, on 25 random pairs of this sort, ended over 0.1 eV lower for 8 of 129 structures and as much higher for 1 (by at most 1.2 eV, or 11% of that one's binding against free atoms). It found 6 forms that the first hadn't, and missed 3. With a denser mesh (and a metal one layer thicker) or a wider sheet, the binding per atom of 12 clusters of four against free atoms moved by at most 0.09 eV (2%). Heaped less flat moved by at most 0.11 eV (10% of its mean size), but for one case whose new search missed the lowest heap, by 2.0 eV.", "doubts": ["Some of these results are doubtful; see the notes after them."], "energies_eV": {"heaped less flat, for the whole cluster (positive if flat is lower)": {"PBEsol": 1.68, "r²SCAN+rVV10": 1.8, "RPBE": 1.08}, "binding per atom, against lone adatoms": {"PBEsol": 0.08, "r²SCAN+rVV10": 0.12, "RPBE": 0.09}, "binding of the last atom, against a lone adatom": {"PBEsol": 0.32, "r²SCAN+rVV10": 0.38, "RPBE": 0.28}, "energy per atom over the bulk metal": {"PBEsol": -0.51, "r²SCAN+rVV10": -0.55, "RPBE": -0.42}, "binding per atom, against free atoms": {"PBEsol": 2.09, "r²SCAN+rVV10": 2.23, "RPBE": 1.16}, "binding against two clusters, of 3 and 2 atoms": {"PBEsol": 1.22, "r²SCAN+rVV10": 1.23, "RPBE": 1.01}}, "agreement_on_the_sign": {"heaped less flat, for the whole cluster (positive if flat is lower)": "all 3 methods agree", "binding per atom, against lone adatoms": "all 3 methods agree"}, "structures_in_PBEsol": {"surface_cell_ang": [[12.1, 0.0], [0.0, 12.1]], "flat": {"shape": "planar", "raised_atoms": 0, "distances_between_neighbours_ang": [2.93, 2.93, 2.93, 2.93], "each_atom's_nearest_in_the_slab_ang": ["N 2.11", "W 2.63, W 2.67, W 2.67, W 2.77", "W 2.63, W 2.67, W 2.67, W 2.77", "W 2.63, W 2.67, W 2.67, W 2.77", "W 2.63, W 2.67, W 2.67, W 2.77"], "heights_over_the_clean_slab's_highest_atom_but_H_ang": [1.69, 1.37, 1.37, 1.37, 1.37], "largest_move_of_a_slab_atom_but_H_ang": 0.42, "bader_charge_e": -0.29, "atoms'_Hirshfeld_moments_muB": [0.0, 0.0, 0.0, 0.0, 0.0], "moment_of_the_cell_muB": 0.0, "work_function_eV": 4.23, "binding_within_the_cluster_lifted_off_and_frozen_eV": 0.87, "binding_of_that_frozen_cluster_to_the_slab_eV": 9.59, "distance_to_its_periodic_image_ang": 6.3, "atoms_from_its_middle_ang": ["Zn 0.00 0.00 0.25", "Zn 0.03 -2.91 -0.06", "Zn -2.91 0.03 -0.06", "Zn 2.91 -0.03 -0.06", "Zn -0.03 2.91 -0.06"], "nearest_slab_atoms_ang": ["N 0.00 0.00 -1.86", "W -1.65 -1.64 -1.63", "W 1.65 1.65 -1.63", "W 1.48 -1.48 -1.79", "W -1.48 1.48 -1.79", "W -4.47 1.50 -1.67", "W 1.50 -4.47 -1.67", "W -1.50 4.46 -1.67", "W 4.46 -1.50 -1.67", "W -1.45 -4.54 -1.74", "W -4.54 -1.45 -1.74", "W 4.54 1.45 -1.74", "W 1.45 4.54 -1.74", "N 3.10 -3.10 -1.49", "N -3.10 3.10 -1.49", "W -0.05 -3.07 -3.46", "W -3.07 -0.05 -3.46", "W 3.07 0.05 -3.46"]}, "heaped": {"shape": "three-dimensional", "raised_atoms": 1, "distances_between_neighbours_ang": [2.5, 2.58, 2.8, 2.86, 3.09], "each_atom's_nearest_in_the_slab_ang": ["N 2.15", "W 2.64, W 2.68, W 2.68, W 2.75", "W 2.63, W 2.67, W 2.68, W 2.76", "W 4.16", "W 2.66, W 2.70, W 2.74, W 2.78"], "heights_over_the_clean_slab's_highest_atom_but_H_ang": [1.74, 1.36, 1.36, 3.58, 1.43], "largest_move_of_a_slab_atom_but_H_ang": 0.4, "bader_charge_e": -0.23, "atoms'_Hirshfeld_moments_muB": [0.0, 0.0, 0.0, 0.0, 0.0], "moment_of_the_cell_muB": 0.0, "work_function_eV": 4.23, "binding_within_the_cluster_lifted_off_and_frozen_eV": 1.06, "binding_of_that_frozen_cluster_to_the_slab_eV": 7.71, "distance_to_its_periodic_image_ang": 6.3, "atoms_from_its_middle_ang": ["Zn -0.49 -0.44 -0.15", "Zn -0.54 -3.22 -0.54", "Zn 2.34 -0.33 -0.53", "Zn -0.74 1.36 1.68", "Zn -0.57 2.63 -0.46"], "nearest_slab_atoms_ang": ["N -0.57 -0.31 -2.30", "W 1.03 1.31 -2.12", "W -2.18 -1.88 -2.11", "W 0.94 -1.81 -2.26", "W 0.92 -4.79 -2.13", "W 3.93 -1.78 -2.13", "W -2.08 4.14 -2.13", "W -2.04 1.17 -2.26", "W -2.03 -4.83 -2.19", "W 3.96 1.16 -2.20", "W 0.89 4.22 -2.21", "W -0.63 -3.38 -3.91", "W 2.50 -0.27 -3.93"]}}, "lone_adatom": {"binding_against_the_free_atom_eV": {"PBEsol": 2.01, "r²SCAN+rVV10": 2.11, "RPBE": 1.08}, "in_PBEsol": {"each_atom's_nearest_in_the_slab_ang": ["W 2.65, W 2.65, W 2.69, W 2.69"], "heights_over_the_clean_slab's_highest_atom_but_H_ang": [1.33], "largest_move_of_a_slab_atom_but_H_ang": 0.07, "bader_charge_e": -0.14, "atoms'_Hirshfeld_moments_muB": [0.0], "moment_of_the_cell_muB": 0.0, "work_function_eV": 4.13}}, "free_atom's_unpaired_electrons": {"PBEsol": 0.0, "r²SCAN+rVV10": 0.0, "RPBE": 0.0}, "bulk_metal_cohesive_energy_eV": {"PBEsol": 1.58, "r²SCAN+rVV10": 1.69, "RPBE": 0.74}, "clean_slab_in_PBEsol": {"work_function_eV": 4.0}, "other_runs": "Those of the lone adatom, the clean slab and the other references are in this pair's record of two atoms, and each smaller cluster's in its own.", "notes_on_the_results": {"doubts": ["The program questioned the state or energy of the lone adatom in r²SCAN+rVV10 (unconfirmed_state), the flat cluster of 4 in r²SCAN+rVV10 (unconfirmed_state), the flat cluster in r²SCAN+rVV10 (unconfirmed_state) and the heaped cluster in r²SCAN+rVV10 (unconfirmed_state).", "The clean slab is magnetic in r²SCAN+rVV10, which may be an artefact, and the energies there include whatever of that magnetism the metal quenches."]}, "run_times": ["relaxations with a learned potential, and not DFT, 5 runs (101 atoms): 1 to 27 s each on one shared H100.", "search for a cluster's structures on the learned potential PET-MAD-S v1.6.0 (101 atoms): 543 s on 8 vCPUs (AMD EPYC).", "search for a cluster's structures on the learned potential PET-OMat-S v1.0.0 (101 atoms): 495 s on 8 vCPUs (AMD EPYC).", "PBEsol points of a first look at a cluster, in the DFT code, 5 runs (101 atoms): 10 to 11 s each on one H100.", "PBEsol points of a first look at a cluster (first steps chosen on PET-OMat-S v1.0.0, corrected to them), in the DFT code, 11 runs (101 atoms): 17 to 21 s each on one H100.", "PBEsol points of a first look at a cluster (first steps chosen on PET-MAD-S v1.6.0, corrected to them), in the DFT code, 2 runs (101 atoms): 19 to 21 s each on one H100.", "PBEsol points that relax a cluster (first steps chosen on PET-OMat-S v1.0.0, corrected to them), in the DFT code, 3 runs (101 atoms): 14 to 19 s each on one H100.", "PBEsol points that relax a cluster (first steps chosen on PET-MAD-S v1.6.0, corrected to them), in the DFT code (101 atoms): 22 s on one H100.", "PBEsol points that relax a cluster, in the DFT code (101 atoms): 21 s on one H100.", "PBEsol points that relax a cluster, with the search for lower states (first steps chosen on PET-OMat-S v1.0.0, corrected to them), in the DFT code (101 atoms): 40 s on one H100.", "PBEsol points that relax a cluster, with the search for lower states (first steps chosen on PET-MAD-S v1.6.0, corrected to them), in the DFT code (101 atoms): 45 s on one H100.", "r²SCAN+rVV10 points that relax a cluster, with the search for lower states (first steps chosen on PET-OMat-S v1.0.0, corrected to them), in the DFT code (101 atoms): 227 s on one H100.", "RPBE points that relax a cluster, with the search for lower states (first steps chosen on PET-OMat-S v1.0.0, corrected to them), in the DFT code (101 atoms): 46 s on one H100.", "PBEsol single points of a cluster lifted off its slab, with the search for lower states, in the DFT code, 2 runs (5 atoms): 8 s each on one H100.", "r²SCAN+rVV10 points that relax a cluster, with the search for lower states (first steps chosen on PET-MAD-S v1.6.0, corrected to them), in the DFT code (101 atoms): 313 s on one H100.", "RPBE points that relax a cluster, with the search for lower states (first steps chosen on PET-MAD-S v1.6.0, corrected to them), in the DFT code (101 atoms): 54 s on one H100."]}